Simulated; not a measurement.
{"series": "Wet etching by OH⁻, with 3 further water molecules: GeH–SiH₃, with SiH₃ or GeH₃ on the centre", "what_changes": "the number of GeH₃ groups on the centre", "about": "These values are gathered from the members' own records, and the series may have further members that aren't given here. A pair of members is compared in the methods that have both. The methods disagree on it if two put it in opposite orders, each by more than any stated margin, and it's otherwise too close to tell if one is within that margin. Signs are counted likewise. A percentage is null where the mean size is within the margin. Agreement between methods doesn't show that they're right.", "quantities": [{"quantity": "the free-energy barrier at 25 °C, in kJ/mol, as the largest rise from the separate reactants, their complex or an intermediate", "methods_and_checks": ["Each cluster is a free molecule, whose name gives the bond that breaks after a dash, or as atoms 1 and 2 of its SMILES, and one step's rate isn't a film's etch rate. The functionals' values are def2-TZVPD single points by PySCF 2.15.1, in SMD water unless another continuum is named, on B3LYP-D4's structures, which a learned potential proposed, and with B3LYP-D4's vibrations. Any CCSD(T) is Psi4 1.11's DLPNO, with MP2's correction to the basis limit and ωB97M-V's solvation. The separate reactants are the cluster alone, and the etchant with its waters, each at 1 mol/L but for water, which is pure. Every method's barrier is along the path whose top is the lowest found by ωB97M-V, though it may start from a minimum beside that path, and every method's highest free energy is on that same path, which needn't be the lowest by the other methods. These calculations missed their check against measurements. ωB97M-V's barriers are 13 kJ/mol (17%) off on average for molecules in water, and order 49 of 53 clearly different pairs rightly, but its differences are about as far off as the measured ones are large. Against films' etch rates it's 27 kJ/mol (30%) off for Si, Ge and their compounds, and 44 (54%) too low for metals' oxides. It orders only 24 of 35 clear pairs of films rightly, and wrongly makes nitride faster than silica in dilute HF, and Ge slower than Si in H₂O₂.", "Water's own path also runs in such a bath, so a barrier above water's doesn't mean that this etchant slows the step."], "members": [{"member": "GeH(SiH₃)₂–SiH₃", "note": "Direct.", "ωB97M-V": 127.3, "PBE0-D3(BJ)": 132.1, "r²SCAN-D4": 132.3, "LC-ωPBE-D3(BJ)": 141.2, "ωB97M-V in C-PCM": 122.9}, {"member": "GeH(GeH₃)(SiH₃)–SiH₃", "note": "Direct.", "ωB97M-V": 126.7, "PBE0-D3(BJ)": 132.1, "r²SCAN-D4": 133.7, "LC-ωPBE-D3(BJ)": 143.0, "ωB97M-V in C-PCM": 123.7}, {"member": "GeH(GeH₃)₂–SiH₃", "note": "Direct.", "ωB97M-V": 124.8, "PBE0-D3(BJ)": 125.5, "r²SCAN-D4": 126.0, "LC-ωPBE-D3(BJ)": 136.3, "ωB97M-V in C-PCM": 120.7}], "agreement": {"margin": 4.0, "all methods": {"on_each_member's_sign": {"agree": 3, "disagree": 0}, "on_each_pair's_order": {"agree": 0, "disagree": 0, "too_close_to_tell": 3}}, "PBE0-D3(BJ) against ωB97M-V": {"on_each_member's_sign": {"agree": 3, "disagree": 0}, "on_each_pair's_order": {"agree": 0, "disagree": 0, "too_close_to_tell": 3}, "mean_difference": 3.63, "mean_absolute_difference_as_percent_of_the_mean_size": 2.9, "mean_absolute_difference_in_changes_between_members_as_percent_of_their_mean_size": null}, "r²SCAN-D4 against ωB97M-V": {"on_each_member's_sign": {"agree": 3, "disagree": 0}, "on_each_pair's_order": {"agree": 0, "disagree": 0, "too_close_to_tell": 3}, "mean_difference": 4.4, "mean_absolute_difference_as_percent_of_the_mean_size": 3.5, "mean_absolute_difference_in_changes_between_members_as_percent_of_their_mean_size": null}, "LC-ωPBE-D3(BJ) against ωB97M-V": {"on_each_member's_sign": {"agree": 3, "disagree": 0}, "on_each_pair's_order": {"agree": 0, "disagree": 0, "too_close_to_tell": 3}, "mean_difference": 13.9, "mean_absolute_difference_as_percent_of_the_mean_size": 11.0, "mean_absolute_difference_in_changes_between_members_as_percent_of_their_mean_size": null}, "ωB97M-V in C-PCM against ωB97M-V": {"on_each_member's_sign": {"agree": 3, "disagree": 0}, "on_each_pair's_order": {"agree": 0, "disagree": 0, "too_close_to_tell": 3}, "mean_difference": -3.83, "mean_absolute_difference_as_percent_of_the_mean_size": 3.0, "mean_absolute_difference_in_changes_between_members_as_percent_of_their_mean_size": null}}}, {"quantity": "the path's highest free energy above the separate reactants at 25 °C, in kJ/mol", "methods_and_checks": ["Each cluster is a free molecule, whose name gives the bond that breaks after a dash, or as atoms 1 and 2 of its SMILES, and one step's rate isn't a film's etch rate. The functionals' values are def2-TZVPD single points by PySCF 2.15.1, in SMD water unless another continuum is named, on B3LYP-D4's structures, which a learned potential proposed, and with B3LYP-D4's vibrations. Any CCSD(T) is Psi4 1.11's DLPNO, with MP2's correction to the basis limit and ωB97M-V's solvation. The separate reactants are the cluster alone, and the etchant with its waters, each at 1 mol/L but for water, which is pure. Every method's barrier is along the path whose top is the lowest found by ωB97M-V, though it may start from a minimum beside that path, and every method's highest free energy is on that same path, which needn't be the lowest by the other methods. These calculations missed their check against measurements. ωB97M-V's barriers are 13 kJ/mol (17%) off on average for molecules in water, and order 49 of 53 clearly different pairs rightly, but its differences are about as far off as the measured ones are large. Against films' etch rates it's 27 kJ/mol (30%) off for Si, Ge and their compounds, and 44 (54%) too low for metals' oxides. It orders only 24 of 35 clear pairs of films rightly, and wrongly makes nitride faster than silica in dilute HF, and Ge slower than Si in H₂O₂.", "Water's own path also runs in such a bath, so a barrier above water's doesn't mean that this etchant slows the step."], "members": [{"member": "GeH(SiH₃)₂–SiH₃", "ωB97M-V": 127.3, "PBE0-D3(BJ)": 132.1, "r²SCAN-D4": 132.3, "LC-ωPBE-D3(BJ)": 141.2, "ωB97M-V in C-PCM": 122.9}, {"member": "GeH(GeH₃)(SiH₃)–SiH₃", "ωB97M-V": 126.7, "PBE0-D3(BJ)": 132.1, "r²SCAN-D4": 133.7, "LC-ωPBE-D3(BJ)": 143.0, "ωB97M-V in C-PCM": 123.7}, {"member": "GeH(GeH₃)₂–SiH₃", "ωB97M-V": 124.8, "PBE0-D3(BJ)": 125.5, "r²SCAN-D4": 126.0, "LC-ωPBE-D3(BJ)": 136.3, "ωB97M-V in C-PCM": 120.7}], "agreement": {"margin": 4.0, "all methods": {"on_each_member's_sign": {"agree": 3, "disagree": 0}, "on_each_pair's_order": {"agree": 0, "disagree": 0, "too_close_to_tell": 3}}, "PBE0-D3(BJ) against ωB97M-V": {"on_each_member's_sign": {"agree": 3, "disagree": 0}, "on_each_pair's_order": {"agree": 0, "disagree": 0, "too_close_to_tell": 3}, "mean_difference": 3.63, "mean_absolute_difference_as_percent_of_the_mean_size": 2.9, "mean_absolute_difference_in_changes_between_members_as_percent_of_their_mean_size": null}, "r²SCAN-D4 against ωB97M-V": {"on_each_member's_sign": {"agree": 3, "disagree": 0}, "on_each_pair's_order": {"agree": 0, "disagree": 0, "too_close_to_tell": 3}, "mean_difference": 4.4, "mean_absolute_difference_as_percent_of_the_mean_size": 3.5, "mean_absolute_difference_in_changes_between_members_as_percent_of_their_mean_size": null}, "LC-ωPBE-D3(BJ) against ωB97M-V": {"on_each_member's_sign": {"agree": 3, "disagree": 0}, "on_each_pair's_order": {"agree": 0, "disagree": 0, "too_close_to_tell": 3}, "mean_difference": 13.9, "mean_absolute_difference_as_percent_of_the_mean_size": 11.0, "mean_absolute_difference_in_changes_between_members_as_percent_of_their_mean_size": null}, "ωB97M-V in C-PCM against ωB97M-V": {"on_each_member's_sign": {"agree": 3, "disagree": 0}, "on_each_pair's_order": {"agree": 0, "disagree": 0, "too_close_to_tell": 3}, "mean_difference": -3.83, "mean_absolute_difference_as_percent_of_the_mean_size": 3.0, "mean_absolute_difference_in_changes_between_members_as_percent_of_their_mean_size": null}}}]}